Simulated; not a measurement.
{"series": "Adsorption of H2S on NHx-ended nitrides", "what_changes": "the nitride", "about": "These values are gathered from the members' own records, and the series may have further members that aren't given here. A pair of members is compared in the methods that have both. The methods disagree on it if two put it in opposite orders, each by more than any stated margin, and it's otherwise too close to tell if one is within that margin. Signs are counted likewise. A percentage is null where the mean size is within the margin. Agreement between methods doesn't show that they're right.", "quantities": [{"quantity": "adsorption energy, in eV", "methods_and_checks": ["Plane-wave PAW DFT, with one adsorbate in a periodic slab's cell. A learned potential proposed the poses, r²SCAN+rVV10 relaxed the best, and the other functionals took its lowest structure, which they relaxed again on metals and left as it was elsewhere, so another form may be lower in them. Each value is for the lowest structure found in which the adsorbate stays whole, counted from the clean slab and the free adsorbate, and is negative for binding. A member that reacted in every start, or in effect in its lowest structure, is missing. Reactions weren't searched for and no barrier was calculated, so a member with no remark on a lower product may be only metastable too. Members can also differ in their cell, as each one's coverage shows, and unlike surfaces in their slab's thickness and in how fully they're ended."], "members": [{"member": "AlN(0001), with NH₂ on three in four of the top Al atoms and NH₃ on the rest", "note": "1.0 per nm²; hydrogen-bonded; its class is unchecked against measurements", "r²SCAN+rVV10": -0.27, "rev-vdW-DF2": -0.24, "RPBE-D3": -0.28, "HSE06-D3": -0.29, "ωB97M-V": -0.23}, {"member": "β-Si₃N₄(0001) with 6.0 NH₂ and 6.0 NH per nm²", "note": "0.7 per nm²; hydrogen-bonded; its class is unchecked against measurements", "r²SCAN+rVV10": -0.32, "rev-vdW-DF2": -0.28, "RPBE-D3": -0.33, "HSE06-D3": -0.36, "ωB97M-V": -0.28}, {"member": "TiN(111), with a full layer of NH in the places of the next N", "note": "1.1 per nm²; no bond to the surface; its class is unchecked against measurements", "r²SCAN+rVV10": -0.26, "rev-vdW-DF2": -0.22, "vdW-DF2": -0.21}, {"member": "GaN(0001), with NH₂ on three in four of the top Ga atoms and NH₃ on the rest", "note": "1.0 per nm²; hydrogen-bonded; its class is unchecked against measurements", "r²SCAN+rVV10": -0.26, "rev-vdW-DF2": -0.22, "RPBE-D3": -0.27, "HSE06-D3": -0.28, "ωB97M-V": -0.24}, {"member": "θ-TaN(0001), with a full layer of NH in the places of the next N", "note": "1.1 per nm²; no bond to the surface; its class is unchecked against measurements", "r²SCAN+rVV10": -0.26, "rev-vdW-DF2": -0.22, "vdW-DF2": -0.21}], "agreement": {"margin": 0.05, "all methods": {"on_each_member's_sign": {"agree": 5, "disagree": 0}, "on_each_pair's_order": {"agree": 2, "disagree": 0, "too_close_to_tell": 8}}, "rev-vdW-DF2 against r²SCAN+rVV10": {"on_each_member's_sign": {"agree": 5, "disagree": 0}, "on_each_pair's_order": {"agree": 3, "disagree": 0, "too_close_to_tell": 7}, "mean_difference": 0.038, "mean_absolute_difference_as_percent_of_the_mean_size": 13.9, "mean_absolute_difference_in_changes_between_members_as_percent_of_their_mean_size": null}, "RPBE-D3 against r²SCAN+rVV10": {"on_each_member's_sign": {"agree": 3, "disagree": 0}, "on_each_pair's_order": {"agree": 1, "disagree": 0, "too_close_to_tell": 2}, "mean_difference": -0.01, "mean_absolute_difference_as_percent_of_the_mean_size": 3.5, "mean_absolute_difference_in_changes_between_members_as_percent_of_their_mean_size": null}, "HSE06-D3 against r²SCAN+rVV10": {"on_each_member's_sign": {"agree": 3, "disagree": 0}, "on_each_pair's_order": {"agree": 1, "disagree": 0, "too_close_to_tell": 2}, "mean_difference": -0.0267, "mean_absolute_difference_as_percent_of_the_mean_size": 9.4, "mean_absolute_difference_in_changes_between_members_as_percent_of_their_mean_size": null}, "ωB97M-V against r²SCAN+rVV10": {"on_each_member's_sign": {"agree": 3, "disagree": 0}, "on_each_pair's_order": {"agree": 0, "disagree": 0, "too_close_to_tell": 3}, "mean_difference": 0.0333, "mean_absolute_difference_as_percent_of_the_mean_size": 11.8, "mean_absolute_difference_in_changes_between_members_as_percent_of_their_mean_size": null}, "vdW-DF2 against r²SCAN+rVV10": {"on_each_member's_sign": {"agree": 2, "disagree": 0}, "on_each_pair's_order": {"agree": 0, "disagree": 0, "too_close_to_tell": 1}, "mean_difference": 0.05, "mean_absolute_difference_as_percent_of_the_mean_size": 19.2, "mean_absolute_difference_in_changes_between_members_as_percent_of_their_mean_size": null}}}]}